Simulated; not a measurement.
{"material": "amorphous Si₇₄Y₂₁Ti₅ oxide", "family": "silicate, aluminate and oxynitride glasses", "design": {"Al": 0, "Mg": 0, "Sr": 0, "La": 0, "Y": 21, "Sc": 0, "Ta": 0, "Ti": 5, "nitrogen": 0}, "nominal_atomic_percent": {"Si": 25.56, "Y": 7.25, "Ti": 1.73, "O": 65.46}, "method": "One small cell of this glass, which a learned potential quenched from the melt. r²SCAN in the DFT code relaxed the atoms without spin, in a cell whose volume the potential had set, and HSE06 was run on the result. A gap lies between a cell's highest filled and lowest empty levels at Γ, so tail and defect states count. The formation energy is from the elements' crystals and O₂ and N₂ molecules, with no correction. The quench is many orders of magnitude faster than any real melt's, and the glass has no hydrogen or pores, so a deposited film may be denser or lighter. This composition may crystallise or unmix when it is really melted.", "check_against_measurements": "None of these values has been checked against measurements.", "atoms_in_the_cell": {"O": 53, "Si": 20, "Ti": 2, "Y": 6}, "shows_crystalline_order": false, "formation_energy_ev_per_atom": -3.089, "r2scan_gap_ev": 3.113, "hse06_gap_ev": 4.45, "relaxation": {"converged": true, "steps": 7, "energy_change_ev": -0.16, "largest_force_left_ev_per_angstrom": 0.054}, "structure_from_the_learned_potential": {"cubic_cell_side_angstrom": 10.566, "positions_angstrom": {"O": [[5.748, 5.074, 0.699], [2.528, 3.601, 0.854], [1.74, 4.57, 3.208], [7.496, 6.453, 8.255], [9.394, 7.984, 0.728], [9.497, 6.589, 6.669], [7.213, 8.664, 2.095], [7.394, 0.225, 5.943], [8.663, 5.531, 0.221], [5.801, 9.485, 4.432], [7.39, 8.17, 6.177], [6.781, 7.347, 10.553], [10.453, 6.137, 2.173], [10.06, 9.592, 3.435], [8.944, 8.75, 8.192], [8.59, 0.826, 8.313], [1.061, 8.043, 8.127], [1.946, 8.495, 0.044], [6.011, 2.15, 10.472], [7.864, 9.8, 10.283], [0.236, 4.283, 7.188], [1.146, 0.608, 5.048], [0.3, 1.385, 1.658], [6.164, 0.744, 2.21], [10.24, 3.37, 9.883], [3.646, 1.27, 4.412], [1.523, 6.29, 6.208], [3.09, 0.481, 6.894], [8.884, 1.512, 3.559], [3.71, 9.664, 9.052], [5.519, 4.304, 8.86], [10.422, 10.39, 9.907], [6.109, 5.821, 3.132], [3.365, 5.98, 1.516], [3.012, 6.605, 9.132], [0.58, 1.93, 7.994], [2.565, 0.33, 0.595], [5.381, 9.642, 7.144], [9.885, 3.675, 2.437], [8.396, 1.768, 1.064], [8.496, 2.674, 6.668], [4.311, 3.888, 2.748], [2.05, 9.521, 3.172], [10.248, 5.111, 4.662], [0.52, 6.371, 10.135], [2.201, 2.801, 6.055], [4.334, 9.08, 1.092], [0.813, 8.664, 5.518], [7.805, 3.626, 9.176], [6.252, 1.856, 7.815], [2.474, 3.496, 8.657], [6.783, 3.274, 2.274], [3.185, 8.418, 6.676]], "Si": [[0.143, 4.844, 3.14], [2.937, 4.53, 2.137], [9.534, 2.113, 2.237], [3.236, 9.559, 0.009], [1.495, 3.17, 7.439], [1.645, 7.332, 9.465], [0.056, 5.58, 6.144], [5.772, 4.502, 2.307], [6.394, 9.43, 5.933], [7.639, 1.391, 7.068], [3.802, 9.716, 7.446], [6.33, 2.914, 9.055], [9.051, 10.054, 9.168], [2.547, 1.283, 5.556], [8.336, 7.501, 7.336], [9.92, 6.403, 0.682], [1.664, 7.86, 6.621], [0.878, 9.742, 4.305], [6.804, 1.941, 1.338], [7.793, 8.46, 0.619]], "Ti": [[9.509, 2.927, 8.367], [7.146, 5.517, 9.777]], "Y": [[3.684, 4.811, 9.923], [1.346, 2.051, 10.315], [5.329, 7.21, 1.702], [7.853, 10.276, 3.518], [4.249, 10.455, 2.99], [0.51, 9.775, 1.375]]}}, "structure_relaxed_by_dft": {"cubic_cell_side_angstrom": 10.566, "positions_angstrom": {"O": [[5.757, 5.098, 0.694], [2.476, 3.589, 0.804], [1.763, 4.536, 3.205], [7.532, 6.441, 8.289], [9.388, 7.971, 0.736], [9.485, 6.6, 6.67], [7.224, 8.684, 2.1], [7.39, 0.192, 5.979], [8.673, 5.494, 0.227], [5.778, 9.488, 4.453], [7.345, 8.15, 6.202], [6.801, 7.335, 0.004], [10.484, 6.123, 2.167], [10.072, 9.618, 3.439], [8.939, 8.771, 8.178], [8.612, 0.859, 8.335], [1.049, 8.076, 8.153], [1.95, 8.488, 0.073], [6.029, 2.164, 10.463], [7.891, 9.8, 10.292], [0.244, 4.288, 7.187], [1.14, 0.635, 5.058], [0.307, 1.38, 1.662], [6.205, 0.76, 2.205], [10.219, 3.325, 9.884], [3.657, 1.261, 4.433], [1.503, 6.325, 6.23], [3.073, 0.508, 6.91], [8.87, 1.512, 3.54], [3.67, 9.683, 9.063], [5.523, 4.291, 8.858], [10.452, 10.393, 9.9], [6.006, 5.773, 3.165], [3.378, 5.922, 1.476], [3.003, 6.623, 9.114], [0.566, 1.932, 7.953], [2.581, 0.322, 0.648], [5.355, 9.633, 7.169], [9.895, 3.671, 2.442], [8.425, 1.782, 1.027], [8.5, 2.66, 6.65], [4.306, 3.78, 2.632], [2.065, 9.559, 3.21], [10.267, 5.119, 4.656], [0.527, 6.371, 10.136], [2.212, 2.83, 6.021], [4.338, 9.064, 1.099], [0.785, 8.694, 5.535], [7.816, 3.622, 9.141], [6.257, 1.836, 7.818], [2.466, 3.471, 8.645], [6.819, 3.294, 2.243], [3.149, 8.448, 6.676]], "Si": [[0.173, 4.83, 3.135], [2.932, 4.482, 2.093], [9.533, 2.109, 2.227], [3.239, 9.55, 0.037], [1.505, 3.156, 7.415], [1.648, 7.347, 9.478], [0.057, 5.588, 6.144], [5.752, 4.472, 2.298], [6.358, 9.423, 5.955], [7.649, 1.398, 7.065], [3.773, 9.732, 7.455], [6.346, 2.914, 9.036], [9.068, 10.076, 9.174], [2.545, 1.299, 5.554], [8.323, 7.507, 7.353], [9.92, 6.398, 0.682], [1.628, 7.894, 6.643], [0.878, 9.772, 4.319], [6.838, 1.956, 1.321], [7.792, 8.464, 0.624]], "Ti": [[9.536, 2.957, 8.342], [7.15, 5.496, 9.802]], "Y": [[3.673, 4.814, 9.9], [1.33, 2.024, 10.278], [5.335, 7.176, 1.723], [7.849, 10.277, 3.55], [4.233, 10.523, 2.945], [0.54, 9.782, 1.421]]}}, "run_times": ["a learned potential's quench at 7 K/ps in LAMMPS, 4 melts to a run, 4 runs (397 to 402 atoms): 3,854 to 4,316 s each on 4 vCPUs (AMD EPYC).", "a learned potential's quench of 6 small cells in LAMMPS (81 atoms): 173 s on 4 vCPUs (AMD EPYC).", "r²SCAN relaxation, 6 runs (81 atoms): 55 to 154 s each on 16 vCPUs (Intel Xeon).", "r²SCAN single point, 6 runs (81 atoms): 10 to 17 s each on 16 vCPUs (Intel Xeon).", "HSE06 single point, 6 runs (81 atoms): 26 to 38 s each on 16 vCPUs (Intel Xeon)."]}